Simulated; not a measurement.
{"formula": "V12Si3As", "space_group": "Pmmm", "property": "Bader charges", "method": {"name": "r²SCAN, with Bader's analysis of the density", "program": "our DFT code", "known_error": "In our tests on over 100 crystals, our DFT code's and VASP's mean charges of an element differed by 0.01 e in the median, and by about 0.3 e at most, in perchlorates, where our DFT code's match a calculation with all the electrons."}, "notes": ["A Bader charge is not an oxidation state: in a salt it's usually smaller, and in an alloy it also counts how the atoms share the space.", "Our own script averages the atoms' charges, and gives any maximum of the density on a bond between two like atoms of a non-metal or metalloid to those atoms.", "Electrons between the atoms, as in an electride, count as an atom's unless the density has a maximum there."], "caution": "The crystal's structure or ground state is in some doubt; see the notes after the results.", "values": {"mean_charges_e": {"V": 0.49, "Si": -1.46, "As": -1.52}, "mean_basin_volumes_Å3": {"V": 11.2, "Si": 17.4, "As": 18.6}}, "structure": {"cell": {"a": 4.688, "b": 4.688, "c": 9.36}, "sites": [["V", "2i", 0.251, 0, 0], ["V", "2j", 0.2433, 0, 0.5], ["V", "2r", 0, 0.5, 0.1254], ["V", "2r", 0, 0.5, 0.372], ["V", "4v", 0.5, 0.2462, 0.2473], ["Si", "1f", 0.5, 0.5, 0], ["Si", "2q", 0, 0, 0.2498], ["As", "1h", 0.5, 0.5, 0.5]], "relaxed_in": "r²SCAN", "starting_structure": "a guess, made by putting other elements into another crystal's structure, and relaxing or resizing it with learned potentials"}, "ground_state": {"method": "r²SCAN", "program": "our DFT code", "energy_above_hull_meV_per_atom": 1, "magnetic_order": "ferromagnetic", "kind_of_order_is_decided_in_this_method": false}, "notes_on_the_results": {"notes": ["The remaining notes are on the crystal's structure and ground state.", "The magnetic order is undecided, since the lowest states are too close to rank with confidence. DFT often gives a metal weak moments that the real one lacks, so this one's may not be real."]}, "run_times": {"this_property": ["Our DFT code, r²SCAN single point with Bader charges (16 atoms, 448 k-points, spin-polarised): 47 s on 16 vCPUs (AMD EPYC)."]}}